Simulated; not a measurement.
{"property": "nucleation of a metal on a surface: a small cluster, flat against heaped", "metal": "Nb", "atoms": 6, "substrate": "bare wurtzite ZnO(10-10)", "series": ["Nb clusters on bare wurtzite ZnO(10-10), by the number of atoms", "Clusters of 6 atoms on bare wurtzite ZnO(10-10), by the metal", "Clusters of 6 Nb atoms, by the substrate"], "slab": "The slab was cut from the bulk crystal, with 4 bilayers, of which the lowest 2 are held. Its back is bare and relaxed. Its cell has 128 atoms.", "method": "Plane-wave PAW DFT, with a dipole correction, a 2×2 k-mesh shifted off Γ and 0.03 eV of Gaussian smearing, from which the energies are extrapolated to none. r²SCAN+rVV10 (cutoff 570 eV) chose the structures. PBEsol (510 eV) and rev-vdW-DF2 (510 eV) relaxed those again wherever they give a value, with no wider search. All are on r²SCAN+rVV10's lattice. HSE06+D3(BJ) (510 eV) gives single points on r²SCAN+rVV10's structures. In the DFT code each final energy had a search for lower electronic states with collinear spins, which doesn't try every magnetic order. There is no spin–orbit, zero-point or thermal term, and no vibrations were calculated. The free atom is in each method's lowest state, which needn't be the real atom's.", "search": "The learned potentials PET-MAD-S v1.6.0 and PET-OMat-S v1.0.0 (with D3) and a third one relaxed 510 random, grown and altered starts, and any that split or came within 4.3 Å of its periodic image was dropped. r²SCAN+rVV10 at 450 eV on a 1×1 k-mesh shifted off Γ began to relax 27 of their low structures, and went on with 8, of which 3 had the full settings. A potential also chose some of the relaxations' steps, but every structure here ends on DFT's own forces (at most 0.06 eV/Å, or 0.08 in the other relaxed methods).", "definitions": "A cluster is heaped if an atom sits on top of others, or stands over 1.2 Å above one and clearly further from the slab, so an upright one counts. Any other is called flat, and can be tilted, puckered or even three-dimensional. Either may be a saddle. One under which a bond of the slab has parted counts apart, as reacted. Reactions, alloying and defects weren't searched for. But for their difference, the energies are of the lower of flat and heaped, and a positive binding is a gain.", "known_errors": "This method missed our own marks against measurements. In r²SCAN+rVV10, dimers' binding on metals had a median error of 47% (0.09 eV; always guessing the measured median gives 34%), too strong in 6 of 14, with the right sign in 10 of 11 changes over 0.1 eV. Lone atoms' binding, nearly all on metals, had a median error of 26% (0.53 eV; always guessing the measured median gives 15%), too strong in 21 of 26, with the right sign in 48 of 62 changes over 0.1 eV. Whether the flat cluster of six is the lower gave the observed wetting in 50 of 59 pairs, and wrongly said 'wets' in 9 and 'does not wet' in 0, while guessing that metals alone are wetted gets 50. No nitride, silica or passivated face was among these. A search of twice the effort from another seed, on 25 random pairs of this sort, ended over 0.1 eV lower for 8 of 129 structures and as much higher for 1 (by at most 1.2 eV, or 11% of that one's binding against free atoms). It found 6 forms that the first hadn't, and missed 3. With a denser mesh (and a metal one layer thicker) or a wider sheet, the binding per atom of 12 clusters of four against free atoms moved by at most 0.09 eV (2%). Heaped less flat moved by at most 0.11 eV (10% of its mean size), but for one case whose new search missed the lowest heap, by 2.0 eV.", "doubts": ["Some of these results are doubtful; see the notes after them."], "note": "Its flat form's atoms differ in height by 0.8 Å, so that form isn't a level layer.", "energies_eV": {"heaped less flat, for the whole cluster (positive if flat is lower)": {"r²SCAN+rVV10": 0.02, "PBEsol": -0.67, "rev-vdW-DF2": -0.4, "HSE06+D3(BJ)": 0.32}, "binding per atom, against lone adatoms": {"r²SCAN+rVV10": 1.58, "PBEsol": 2.04, "rev-vdW-DF2": 1.71, "HSE06+D3(BJ)": 1.64}, "binding of the last atom, against a lone adatom": {"r²SCAN+rVV10": 2.22, "PBEsol": 2.98, "rev-vdW-DF2": 2.49}, "energy per atom over the bulk metal": {"r²SCAN+rVV10": 1.75, "PBEsol": 1.74, "rev-vdW-DF2": 1.62}, "binding per atom, against free atoms": {"r²SCAN+rVV10": 5.01, "PBEsol": 5.97, "rev-vdW-DF2": 5.72, "HSE06+D3(BJ)": 4.92}, "binding against two clusters, of 4 and 2 atoms": {"r²SCAN+rVV10": 1.78, "HSE06+D3(BJ)": 2.1}, "binding against two clusters, of 3 and 3 atoms": {"r²SCAN+rVV10": 1.56, "PBEsol": 1.44, "rev-vdW-DF2": 1.78}}, "agreement_on_the_sign": {"heaped less flat, for the whole cluster (positive if flat is lower)": "the methods disagree", "binding per atom, against lone adatoms": "all 4 methods agree"}, "reacted_over_the_lowest_intact_in_r²SCAN+rVV10_eV": -2.79, "structures_in_r²SCAN+rVV10": {"surface_cell_ang": [[12.9, 0.0], [0.0, 10.39]], "flat": {"shape": "three-dimensional", "raised_atoms": 0, "distances_between_neighbours_ang": [2.39, 2.44, 2.46, 2.49, 2.55, 2.62, 2.72, 2.84, 2.87], "each_atom's_nearest_in_the_slab_ang": ["Zn 2.83, Zn 2.92", "O 2.01", "Zn 2.84, Zn 2.86", "O 1.95", "O 2.12", "O 2.01"], "heights_over_the_clean_slab's_highest_atom_but_H_ang": [2.49, 1.96, 2.45, 1.65, 1.9, 1.78], "largest_move_of_a_slab_atom_but_H_ang": 0.8, "bader_charge_e": 2.39, "atoms'_Hirshfeld_moments_muB": [0.5, 0.8, 0.2, -0.1, 0.7, -0.1], "moment_of_the_cell_muB": 2.0, "highest_filled_and_lowest_empty_level_on_the_mesh_from_the_vacuum_eV": [-3.71, -3.4], "binding_within_the_cluster_lifted_off_and_frozen_eV": 17.91, "binding_of_that_frozen_cluster_to_the_slab_eV": 12.17, "distance_to_its_periodic_image_ang": 5.9, "atoms_from_its_middle_ang": ["Nb -1.32 -0.18 0.45", "Nb -2.46 1.94 -0.08", "Nb 1.37 0.16 0.42", "Nb -0.01 2.24 -0.39", "Nb 2.42 -1.92 -0.14", "Nb 0.01 -2.23 -0.26"], "nearest_slab_atoms_ang": ["O -0.01 2.14 -2.33", "O -3.17 2.25 -1.94", "O -0.09 -3.05 -2.10", "O 3.10 -2.91 -1.89", "Zn -3.11 0.01 -1.85", "Zn -0.04 0.04 -2.06", "Zn 3.03 0.27 -1.88", "Zn 1.51 -2.32 -3.04", "Zn 1.71 2.85 -3.03", "Zn -1.69 2.86 -3.06", "Zn -0.06 -5.14 -1.69", "Zn -1.74 -2.36 -3.00"]}, "heaped": {"shape": "three-dimensional", "raised_atoms": 2, "distances_between_neighbours_ang": [2.32, 2.52, 2.61, 2.61, 2.65, 2.7, 2.7, 2.72, 2.84, 2.9, 2.97, 3.19], "each_atom's_nearest_in_the_slab_ang": ["O 2.15, O 2.16", "O 2.11, O 2.12", "Zn 2.69, Zn 3.06", "O 2.27, O 2.37, O 2.40, Zn 2.60", "Zn 4.15", "O 3.65"], "heights_over_the_clean_slab's_highest_atom_but_H_ang": [1.47, 1.53, 2.15, 1.16, 3.68, 3.69], "largest_move_of_a_slab_atom_but_H_ang": 0.85, "bader_charge_e": 2.85, "atoms'_Hirshfeld_moments_muB": [0.0, 0.4, 0.0, 0.1, 0.0, -0.3], "moment_of_the_cell_muB": 0.0, "highest_filled_and_lowest_empty_level_on_the_mesh_from_the_vacuum_eV": [-3.36, -3.19], "binding_within_the_cluster_lifted_off_and_frozen_eV": 20.48, "binding_of_that_frozen_cluster_to_the_slab_eV": 9.57, "distance_to_its_periodic_image_ang": 7.8, "atoms_from_its_middle_ang": ["Nb -1.17 0.96 -0.81", "Nb 1.77 1.38 -0.75", "Nb 1.17 -1.09 -0.13", "Nb -1.29 -1.67 -1.12", "Nb -0.82 -0.80 1.40", "Nb 0.33 1.22 1.41"], "nearest_slab_atoms_ang": ["O 0.28 1.76 -2.19", "O 3.36 1.89 -2.06", "O -2.73 1.82 -2.02", "O -1.25 -0.97 -3.28", "O -2.73 -3.23 -2.18", "O 0.20 -3.21 -2.21", "Zn -3.30 -0.20 -1.88", "Zn 0.48 -0.32 -2.61", "Zn 3.40 -0.33 -2.08", "Zn -1.30 -2.92 -3.54", "Zn 2.00 2.50 -3.34", "Zn -1.38 2.53 -3.27"]}, "reacted": {"shape": "three-dimensional", "distances_between_neighbours_ang": [2.39, 2.48, 2.64, 2.67, 2.71, 2.82, 2.96, 3.05, 3.07, 3.09, 3.54], "each_atom's_nearest_in_the_slab_ang": ["O 1.93, O 2.07", "O 1.89", "Zn 2.88", "Zn 2.63, Zn 2.70", "O 1.88, O 2.01, O 2.13", "O 2.08"], "heights_over_the_clean_slab's_highest_atom_but_H_ang": [0.38, 1.59, 2.3, 2.25, -0.12, 1.63], "slab_bonds_parted": {"O–Zn": 8}, "largest_move_of_a_slab_atom_but_H_ang": 3.2, "bader_charge_e": 4.39, "atoms'_Hirshfeld_moments_muB": [0.0, -0.4, -0.1, 0.1, 0.0, 0.8], "moment_of_the_cell_muB": 0.0, "highest_filled_and_lowest_empty_level_on_the_mesh_from_the_vacuum_eV": [-4.04, -3.47], "distance_to_its_periodic_image_ang": 7.9, "atoms_from_its_middle_ang": ["Nb -0.94 -0.86 -0.96", "Nb -2.95 0.70 0.25", "Nb -0.68 1.37 0.96", "Nb 0.87 -1.28 0.91", "Nb 2.09 -1.19 -1.46", "Nb 1.61 1.25 0.29"], "nearest_slab_atoms_ang": ["O 1.45 -2.52 -2.64", "O -4.01 1.92 -0.73", "O 0.34 -0.30 -2.29", "O 2.62 0.74 -1.46", "O -2.04 -2.14 -2.17", "O 4.09 -1.81 -2.08", "Zn -0.31 -3.48 0.11", "Zn -2.06 1.33 -2.18", "Zn -3.71 -1.47 -1.13", "Zn 2.24 -3.52 0.34", "Zn -0.49 3.48 -1.00", "Zn 1.07 -1.29 -4.23", "Zn 1.08 1.47 -2.67", "Zn 2.61 3.73 -1.17", "Zn -2.12 -1.36 -4.03"]}}, "states_in_HSE06+D3(BJ)": {"flat": {"moment_of_the_cell_muB": 2.0, "highest_filled_and_lowest_empty_level_on_the_mesh_from_the_vacuum_eV": [-3.74, -2.98]}, "heaped": {"moment_of_the_cell_muB": 0.0, "highest_filled_and_lowest_empty_level_on_the_mesh_from_the_vacuum_eV": [-3.26, -3.1]}, "clean slab": {"band_edges_from_the_vacuum_on_a_2x2_mesh_through_Gamma_eV": [-6.7, -4.17]}, "D3's_part_of_heaped_less_flat_which_can_jump_with_coordination_eV": 0.16}, "lone_adatom": {"binding_against_the_free_atom_eV": {"r²SCAN+rVV10": 3.43, "PBEsol": 3.92, "rev-vdW-DF2": 4.01, "HSE06+D3(BJ)": 3.29}, "in_r²SCAN+rVV10": {"each_atom's_nearest_in_the_slab_ang": ["O 2.09, O 2.10"], "heights_over_the_clean_slab's_highest_atom_but_H_ang": [1.35], "largest_move_of_a_slab_atom_but_H_ang": 0.52, "bader_charge_e": 0.93, "atoms'_Hirshfeld_moments_muB": [2.7], "moment_of_the_cell_muB": 3.0, "highest_filled_and_lowest_empty_level_on_the_mesh_from_the_vacuum_eV": [-4.15, -3.85]}}, "free_atom's_unpaired_electrons": {"r²SCAN+rVV10": 5.0, "PBEsol": 5.0, "rev-vdW-DF2": 5.0, "HSE06+D3(BJ)": 5.0}, "bulk_metal_cohesive_energy_eV": {"r²SCAN+rVV10": 6.76, "PBEsol": 7.7, "rev-vdW-DF2": 7.34}, "clean_slab_in_r²SCAN+rVV10": {"band_edges_from_the_vacuum_on_a_2x2_mesh_through_Gamma_eV": [-5.91, -4.65]}, "other_runs": "Those of the lone adatom, the clean slab and the other references are in this pair's record of two atoms, and each smaller cluster's in its own.", "notes_on_the_results": {"doubts": ["With 5 and 6 Nb a learned potential gave a lower structure that came too near its periodic image, such as an endless chain, so a larger cell may hold a lower and longer shape.", "With 1, 2, 3, 4, 5 and 6 Nb a reacted structure lies lower in r²SCAN+rVV10, so the intact ones that the energies use are only metastable.", "The program questioned the state or energy of the heaped cluster in HSE06+D3(BJ) (gap_may_close), the free atom in PBEsol (fractionally_occupied_shell) and the free atom in rev-vdW-DF2 (fractionally_occupied_shell)."]}, "run_times": ["relaxations with a learned potential, and not DFT, 5 runs (134 atoms): 2 to 39 s each on one shared H100.", "search for a cluster's structures on the learned potential PET-MAD-S v1.6.0 (134 atoms): 1,102 s on 8 vCPUs (Intel Xeon).", "search for a cluster's structures on the learned potential PET-OMat-S v1.0.0 (134 atoms): 977 s on 8 vCPUs (AMD EPYC).", "r²SCAN+rVV10 points of a first look at a cluster, in the DFT code, 15 runs (134 atoms): 17 to 27 s each on one H100.", "r²SCAN+rVV10 points of a first look at a cluster (first steps chosen on PET-OMat-S v1.0.0, corrected to them), in the DFT code, 7 runs (134 atoms): 28 to 43 s each on one H100.", "r²SCAN+rVV10 points of a first look at a cluster (first steps chosen on PET-MAD-S v1.6.0, corrected to them), in the DFT code, 5 runs (134 atoms): 30 to 36 s each on one H100.", "r²SCAN+rVV10 points that relax a cluster, in the DFT code, 6 runs (134 atoms): 16 to 36 s each on one H100.", "r²SCAN+rVV10 points that relax a cluster (first steps chosen on PET-OMat-S v1.0.0, corrected to them), in the DFT code, 2 runs (134 atoms): 38 to 45 s each on one H100.", "r²SCAN+rVV10 points that relax a cluster, with the search for lower states (first steps chosen on PET-OMat-S v1.0.0, corrected to them), in the DFT code, 2 runs (134 atoms): 80 to 84 s each on one H100.", "r²SCAN+rVV10 points that relax a cluster, with the search for lower states, in the DFT code (134 atoms): 53 s on one H100.", "PBEsol points that relax a cluster, with the search for lower states (first steps chosen on PET-OMat-S v1.0.0, corrected to them), in the DFT code, 2 runs (134 atoms): 44 to 52 s each on one H100.", "rev-vdW-DF2 points that relax a cluster, with the search for lower states (first steps chosen on PET-OMat-S v1.0.0, corrected to them), in the DFT code, 2 runs (134 atoms): 56 to 71 s each on one H100.", "HSE06+D3(BJ) single point of a cluster on its slab, with the search for lower states, in the DFT code, 2 runs (134 atoms): 132 to 159 s each on one H100.", "r²SCAN+rVV10 single points of a cluster lifted off its slab, with the search for lower states, in the DFT code, 2 runs (6 atoms): 23 to 31 s each on one H100."]}